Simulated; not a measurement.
{"formula": "GdPaRh2", "space_group": "P2_1/m", "property": "Bader charges", "method": {"name": "r²SCAN, with Bader's analysis of the density", "program": "our DFT code", "known_error": "In our tests on over 100 crystals, our DFT code's and VASP's mean charges of an element differed by 0.01 e in the median, and by about 0.3 e at most, in perchlorates, where our DFT code's match a calculation with all the electrons."}, "notes": ["Sites are numbered by element in the order of the structure's list, and are given only where an element's atoms differ by 0.05 e or more.", "A Bader charge is not an oxidation state: in a salt it's usually smaller, and in an alloy it also counts how the atoms share the space.", "Our own script averages the atoms' charges, and gives any maximum of the density on a bond between two like atoms of a non-metal or metalloid to those atoms.", "Electrons between the atoms, as in an electride, count as an atom's unless the density has a maximum there.", "The values leave out spin–orbit coupling.", "The remaining notes are on the crystal's structure and ground state.", "Few compounds of Pa have been made, so a missing competing phase is likelier than usual.", "DFT can miss strong correlation in the 5f bands of protactinium, so the real states at the Fermi level may be quite different.", "r²SCAN can choose the wrong magnetic order in a metal."], "caution": "The crystal's structure or ground state is in some doubt; see the notes after the results.", "values": {"mean_charges_e": {"Gd": 1.44, "Pa": 1.42, "Rh": -1.43}, "charges_of_unlike_sites_e": {"Rh1": -1.47, "Rh2": -1.39}, "mean_basin_volumes_Å3": {"Gd": 18.5, "Pa": 20.5, "Rh": 23.7}}, "structure": {"cell": {"a": 6.002, "b": 3.973, "c": 7.653, "beta": 108.85}, "sites": [["Gd", "2e", 0.2269, 0.25, 0.4355], ["Pa", "2e", 0.2197, 0.25, 0.9285], ["Rh", "2e", 0.6811, 0.25, 0.2642], ["Rh", "2e", 0.7059, 0.25, 0.8259]], "relaxed_in": "r²SCAN", "starting_structure": "a guess, made by putting other elements into another crystal's structure, and relaxing or resizing it with learned potentials"}, "ground_state": {"method": "r²SCAN", "program": "our DFT code", "energy_above_hull_meV_per_atom": 0, "magnetic_order": "antiferromagnetic", "kind_of_order_is_decided_in_this_method": false}, "notes_on_the_results": {"notes": ["The remaining notes are on the crystal's structure and ground state.", "The magnetic order is undecided, since the lowest states are too close to rank with confidence."]}, "run_times": {"this_property": ["Our DFT code, r²SCAN single point with Bader charges (8 atoms, 528 k-points, spin-polarised): 96 s on 16 vCPUs (AMD EPYC)."]}}